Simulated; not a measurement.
{"formula": "PmGdV2O8", "space_group": "I-4m2", "property": "band gap", "method": {"name": "HSE06, without phonons or spin–orbit coupling", "program": "our DFT code"}, "notes": ["Real 4f levels can lie within the gap, and absorb light below it.", "HSE06 with spin–orbit coupling isn't set up here for magnets.", "The remaining notes are on the crystal's structure and ground state.", "Pm is calculated as trivalent, with its 4f electrons held in the core, so their moment and levels are left out. Its PAW file is pslibrary's, regenerated with an added f projector that was set by agreement with VASP.", "r²SCAN can choose the wrong magnetic order, or give one to a crystal that really has none."], "caution": "The crystal's structure or ground state is in some doubt; see the notes after the results.", "structure": {"cell": {"a": 7.265, "c": 6.37}, "sites": [["Pm", "2a", 0, 0, 0], ["Gd", "2c", 0, 0.5, 0.25], ["V", "2b", 0, 0, 0.5], ["V", "2d", 0, 0.5, 0.75], ["O", "8i", 0.1825, 0, 0.6695], ["O", "8i", 0.3201, 0, 0.0777]], "relaxed_in": "r²SCAN", "starting_structure": "a guess, made by putting other elements into another crystal's structure, and relaxing or resizing it with learned potentials"}, "values": {"band_gap_eV": 4.49, "gap_type": "direct", "valence_top_at": "Γ", "conduction_bottom_at": "Γ", "least_direct_gap_eV": 4.49, "band_gap_with_spin_orbit_eV": null}, "ground_state": {"method": "r²SCAN", "program": "our DFT code", "energy_above_hull_meV_per_atom": 1, "band_gap_eV": 3.34, "magnetic_order_without_the_4f_moments_of_Pm": "ferromagnetic", "kind_of_order_is_decided_in_this_method": false}, "notes_on_the_results": {"notes": ["Both edges belong to the majority spin.", "The remaining notes are on the crystal's structure and ground state.", "The magnetic order is undecided, since the lowest states are too close to rank with confidence."], "on_the_method": {"known_error": "In our tests on 35 oxides of early transition metals to which it gave over 4 eV, HSE06's gap was always wider than the measured one, mostly an edge of absorption, by 1.0 eV on average."}}, "run_times": {"this_property": ["Our DFT code, HSE06 single point with band energies (12 atoms, 3×3×3 k-mesh, bands at 4 k-points, spin-polarised): 91 s on 16 vCPUs (Intel Xeon)."]}}